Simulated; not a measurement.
{"series": "Wet etching by F⁻, with 1 further water molecule: MH₂ with two M′H₃ groups, one of which leaves", "what_changes": "the elements M and M′", "about": "These values are gathered from the members' own records, and the series may have further members that aren't given here. A pair of members is compared in the methods that have both. The methods disagree on it if two put it in opposite orders, each by more than any stated margin, and it's otherwise too close to tell if one is within that margin. Signs are counted likewise. A percentage is null where the mean size is within the margin. Agreement between methods doesn't show that they're right.", "quantities": [{"quantity": "the free-energy barrier at 25 °C, in kJ/mol, as the largest rise from the separate reactants, their complex or an intermediate", "methods_and_checks": ["Each cluster is a free molecule, whose name gives the bond that breaks after a dash, or as atoms 1 and 2 of its SMILES, and one step's rate isn't a film's etch rate. The functionals' values are def2-TZVPD single points by PySCF 2.15.1, in SMD water unless another continuum is named, on B3LYP-D4's structures, which a learned potential proposed, and with B3LYP-D4's vibrations. Any CCSD(T) is Psi4 1.11's DLPNO, with MP2's correction to the basis limit and ωB97M-V's solvation. The separate reactants are the cluster alone, and the etchant with its waters, each at 1 mol/L but for water, which is pure. Every method's barrier is along the path whose top is the lowest found by ωB97M-V, though it may start from a minimum beside that path, and every method's highest free energy is on that same path, which needn't be the lowest by the other methods. These calculations missed their check against measurements. ωB97M-V's barriers are 13 kJ/mol (17%) off on average for molecules in water, and order 49 of 53 clearly different pairs rightly, but its differences are about as far off as the measured ones are large. Against films' etch rates it's 27 kJ/mol (30%) off for Si, Ge and their compounds, and 44 (54%) too low for metals' oxides. It orders only 24 of 35 clear pairs of films rightly, and wrongly makes nitride faster than silica in dilute HF, and Ge slower than Si in H₂O₂.", "The continuum alone hydrates a small ion too weakly, so with few waters the separate reactants lie too high, by tens of kJ/mol where there are none, and the levels above them are too low. The barrier can still be much higher, with so little water to carry a proton or hydrate the group that leaves."], "members": [{"member": "SiH₂(SiH₃)–SiH₃", "note": "Associative. Its record lists a doubt.", "ωB97M-V": 57.0, "PBE0-D3(BJ)": 70.7, "r²SCAN-D4": 64.6, "LC-ωPBE-D3(BJ)": 83.5, "CCSD(T)": 63.9, "ωB97M-V in C-PCM": 55.0}, {"member": "SiH₂(GeH₃)–GeH₃", "note": "Associative.", "ωB97M-V": 39.8, "PBE0-D3(BJ)": 48.7, "r²SCAN-D4": 34.8, "LC-ωPBE-D3(BJ)": 59.3, "CCSD(T)": 47.8, "ωB97M-V in C-PCM": 31.8}, {"member": "GeH₂(SiH₃)–SiH₃", "note": "Direct.", "ωB97M-V": 134.0, "PBE0-D3(BJ)": 137.2, "r²SCAN-D4": 130.4, "LC-ωPBE-D3(BJ)": 149.9, "CCSD(T)": 153.7, "ωB97M-V in C-PCM": 128.9}, {"member": "GeH₂(GeH₃)–GeH₃", "note": "Direct.", "ωB97M-V": 123.1, "PBE0-D3(BJ)": 127.1, "r²SCAN-D4": 109.6, "LC-ωPBE-D3(BJ)": 138.0, "ωB97M-V in C-PCM": 112.3}], "agreement": {"margin": 4.0, "all methods": {"on_each_member's_sign": {"agree": 4, "disagree": 0}, "on_each_pair's_order": {"agree": 6, "disagree": 0}}, "PBE0-D3(BJ) against ωB97M-V": {"on_each_member's_sign": {"agree": 4, "disagree": 0}, "on_each_pair's_order": {"agree": 6, "disagree": 0}, "mean_difference": 7.45, "mean_absolute_difference_as_percent_of_the_mean_size": 8.4, "mean_absolute_difference_in_changes_between_members_as_percent_of_their_mean_size": 10.4}, "r²SCAN-D4 against ωB97M-V": {"on_each_member's_sign": {"agree": 4, "disagree": 0}, "on_each_pair's_order": {"agree": 6, "disagree": 0}, "mean_difference": -3.62, "mean_absolute_difference_as_percent_of_the_mean_size": 8.4, "mean_absolute_difference_in_changes_between_members_as_percent_of_their_mean_size": 18.6}, "LC-ωPBE-D3(BJ) against ωB97M-V": {"on_each_member's_sign": {"agree": 4, "disagree": 0}, "on_each_pair's_order": {"agree": 6, "disagree": 0}, "mean_difference": 19.2, "mean_absolute_difference_as_percent_of_the_mean_size": 21.7, "mean_absolute_difference_in_changes_between_members_as_percent_of_their_mean_size": 11.0}, "ωB97M-V in C-PCM against ωB97M-V": {"on_each_member's_sign": {"agree": 4, "disagree": 0}, "on_each_pair's_order": {"agree": 6, "disagree": 0}, "mean_difference": -6.47, "mean_absolute_difference_as_percent_of_the_mean_size": 7.3, "mean_absolute_difference_in_changes_between_members_as_percent_of_their_mean_size": 8.4}, "CCSD(T) against ωB97M-V": {"on_each_member's_sign": {"agree": 3, "disagree": 0}, "on_each_pair's_order": {"agree": 3, "disagree": 0}, "mean_difference": 11.5, "mean_absolute_difference_as_percent_of_the_mean_size": 15.0, "mean_absolute_difference_in_changes_between_members_as_percent_of_their_mean_size": 13.6}}}, {"quantity": "the path's highest free energy above the separate reactants at 25 °C, in kJ/mol", "methods_and_checks": ["Each cluster is a free molecule, whose name gives the bond that breaks after a dash, or as atoms 1 and 2 of its SMILES, and one step's rate isn't a film's etch rate. The functionals' values are def2-TZVPD single points by PySCF 2.15.1, in SMD water unless another continuum is named, on B3LYP-D4's structures, which a learned potential proposed, and with B3LYP-D4's vibrations. Any CCSD(T) is Psi4 1.11's DLPNO, with MP2's correction to the basis limit and ωB97M-V's solvation. The separate reactants are the cluster alone, and the etchant with its waters, each at 1 mol/L but for water, which is pure. Every method's barrier is along the path whose top is the lowest found by ωB97M-V, though it may start from a minimum beside that path, and every method's highest free energy is on that same path, which needn't be the lowest by the other methods. These calculations missed their check against measurements. ωB97M-V's barriers are 13 kJ/mol (17%) off on average for molecules in water, and order 49 of 53 clearly different pairs rightly, but its differences are about as far off as the measured ones are large. Against films' etch rates it's 27 kJ/mol (30%) off for Si, Ge and their compounds, and 44 (54%) too low for metals' oxides. It orders only 24 of 35 clear pairs of films rightly, and wrongly makes nitride faster than silica in dilute HF, and Ge slower than Si in H₂O₂.", "The continuum alone hydrates a small ion too weakly, so with few waters the separate reactants lie too high, by tens of kJ/mol where there are none, and the levels above them are too low. The barrier can still be much higher, with so little water to carry a proton or hydrate the group that leaves."], "members": [{"member": "SiH₂(SiH₃)–SiH₃", "ωB97M-V": 57.0, "PBE0-D3(BJ)": 70.7, "r²SCAN-D4": 64.6, "LC-ωPBE-D3(BJ)": 83.5, "CCSD(T)": 63.9, "ωB97M-V in C-PCM": 55.0}, {"member": "SiH₂(GeH₃)–GeH₃", "ωB97M-V": 39.8, "PBE0-D3(BJ)": 48.7, "r²SCAN-D4": 34.8, "LC-ωPBE-D3(BJ)": 59.3, "CCSD(T)": 47.8, "ωB97M-V in C-PCM": 31.8}, {"member": "GeH₂(SiH₃)–SiH₃", "ωB97M-V": 134.0, "PBE0-D3(BJ)": 137.2, "r²SCAN-D4": 130.4, "LC-ωPBE-D3(BJ)": 149.9, "CCSD(T)": 153.7, "ωB97M-V in C-PCM": 128.9}, {"member": "GeH₂(GeH₃)–GeH₃", "ωB97M-V": 123.1, "PBE0-D3(BJ)": 127.1, "r²SCAN-D4": 109.6, "LC-ωPBE-D3(BJ)": 138.0, "ωB97M-V in C-PCM": 112.3}], "agreement": {"margin": 4.0, "all methods": {"on_each_member's_sign": {"agree": 4, "disagree": 0}, "on_each_pair's_order": {"agree": 6, "disagree": 0}}, "PBE0-D3(BJ) against ωB97M-V": {"on_each_member's_sign": {"agree": 4, "disagree": 0}, "on_each_pair's_order": {"agree": 6, "disagree": 0}, "mean_difference": 7.45, "mean_absolute_difference_as_percent_of_the_mean_size": 8.4, "mean_absolute_difference_in_changes_between_members_as_percent_of_their_mean_size": 10.4}, "r²SCAN-D4 against ωB97M-V": {"on_each_member's_sign": {"agree": 4, "disagree": 0}, "on_each_pair's_order": {"agree": 6, "disagree": 0}, "mean_difference": -3.62, "mean_absolute_difference_as_percent_of_the_mean_size": 8.4, "mean_absolute_difference_in_changes_between_members_as_percent_of_their_mean_size": 18.6}, "LC-ωPBE-D3(BJ) against ωB97M-V": {"on_each_member's_sign": {"agree": 4, "disagree": 0}, "on_each_pair's_order": {"agree": 6, "disagree": 0}, "mean_difference": 19.2, "mean_absolute_difference_as_percent_of_the_mean_size": 21.7, "mean_absolute_difference_in_changes_between_members_as_percent_of_their_mean_size": 11.0}, "ωB97M-V in C-PCM against ωB97M-V": {"on_each_member's_sign": {"agree": 4, "disagree": 0}, "on_each_pair's_order": {"agree": 6, "disagree": 0}, "mean_difference": -6.47, "mean_absolute_difference_as_percent_of_the_mean_size": 7.3, "mean_absolute_difference_in_changes_between_members_as_percent_of_their_mean_size": 8.4}, "CCSD(T) against ωB97M-V": {"on_each_member's_sign": {"agree": 3, "disagree": 0}, "on_each_pair's_order": {"agree": 3, "disagree": 0}, "mean_difference": 11.5, "mean_absolute_difference_as_percent_of_the_mean_size": 15.0, "mean_absolute_difference_in_changes_between_members_as_percent_of_their_mean_size": 13.6}}}]}